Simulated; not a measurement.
{"material": "P-6m2 NbN(10-10) on P-3m1 TiS₂(0001)", "family": "metals on semiconductors and insulators", "design": {"substrate": "TiS2", "film": "NbN P-6m2", "fit": 1}, "method": "One abrupt interface between two stoichiometric slabs in vacuum, at 0 K, with the film strained to the substrate. Indices are on the axes of each space group's standard setting. Each crystal was relaxed beforehand in r²SCAN+rVV10 in VASP. The learned potential PET-MAD ranked its faces and endings, and with D3 chose the arrangement, and but for magnetic metals and some other magnets set the film's thinning and inner displacements and each slab's far face, which DFT holds as they are. r²SCAN+rVV10 in our DFT code (PAW, 480 eV, dipole correction) relaxed up to 6 Å on each side of the interface, and the same atoms of each slab alone, for up to three pairs of endings. The values are those of the pair with the highest work of separation less the cost of its two cuts, which is the potential's less what the bare slabs gain in DFT. Band edges are those of the unstrained bulk crystals in HSE06, plus any spin–orbit shift from r²SCAN in VASP, lined up by the atoms' potentials in each slab's middle, and followed to the interface along any field there.", "check_against_measurements": {"summary": "The barriers were compared with published measurements on 249 pairs, whatever face was measured and with a pair's two barriers related by its measured gap, and were 0.45 eV off for electrons and 0.53 for holes (root mean square), with the largest misses on wide gaps. Their differences between two substrates under one metal beat predicting none, though for electrons only narrowly without the gaps of over 5 eV, but those between two metals on one substrate didn't: they were 0.44 eV off against 0.38, though 70% of those measured at 0.2 eV or more had the right sign. The works were compared with those of 62 pairs, mostly from liquid drops on ceramics or glass and then raised by 28% (the median by which the solid metals' calculated surface energies exceed their liquids' measured surface tensions), and were 0.76 J/m² too high on average, most of all on nitrides, SiC and diamond, and their differences were worse than predicting none (1.04 against 0.54 J/m²). The dipole is unchecked. Where two metals' barriers were calculated to differ by 0.65 eV or more, the measured difference was typically a third of that, so a ranking of metals is the calculation's, and may not hold in real contacts. The 25 electron barriers that were calculated at 0.6 eV or less, with 1.5 eV or more for holes, were 0.5 eV too low on average. About a fifth of the library was added after this comparison: most of its magnets, ordered alloys and semimetals, every crystal of over 24 atoms, and those with Pr, Nd or a noble gas. Eleven electron barriers with those metals, seven of them Cr's, were then 0.77 eV off, or 0.43 without Cr on BN, which was 2.2 eV too low. Three more were stopped unfinished.", "properties": {"electron barrier": {"bar": "missed, with an error in a change of substrate of 0.63 eV, against a bar of 0.40 and 1.31 for predicting no change", "least_change_taken_as_resolved": "0.65 eV"}, "hole barrier": {"bar": "missed, with an error in a change of substrate of 0.80 eV, against a bar of 0.40 and 1.71 for predicting no change", "least_change_taken_as_resolved": "0.8 eV"}}, "failed": {"a barrier's change between two metals on one substrate": "an error of 0.44 eV, against a bar of 0.40 and 0.38 for predicting no change", "work of separation": "an error in a change of 1.04 J/m², against a bar of 0.45 and 0.54 for predicting no change"}}, "warnings": ["Nothing tests how far the two crystals would react in time, or whether this interface could be grown. Other faces, endings or oxygen contents can give very different values."], "caution": "Some of these results are doubtful; see the notes after them.", "substrate": {"formula": "TiS2", "space_group": "P-3m1", "lattice_lengths_A": [3.412, 3.412, 5.724], "face": "(0001)", "cells_in_the_ending": 1, "outer_planes_before_relaxing": "S, Ti at 1.4 Å, S at 2.8 Å", "on_the_relaxed_bare_face": "each element's outermost atom lies at a depth of 0.0 Å for S and 1.4 Å for Ti", "hse06_gap_eV": 0.61, "r2scan_rvv10_gap_without_spin_orbit_coupling_eV": 0.12, "spin_orbit_coupling_included": false, "bare_ionisation_energy_eV": 6.28, "bare_electron_affinity_eV": 5.67}, "film": {"formula": "NbN", "space_group": "P-6m2", "lattice_lengths_A": [2.948, 2.948, 2.873], "face": "(10-10)", "cells_in_the_ending": 1, "outer_planes_before_relaxing": "N, Nb at 0.9 Å, N at 2.6 Å", "on_the_relaxed_bare_face": "each element's outermost atom lies at a depth of 0.0 Å for N and 0.6 Å for Nb", "note": "The lattice lengths are the unstrained crystal's, and the bare levels the strained film's.", "bare_work_function_eV": 5.64}, "fit": "6 cells of NbN(10-10) on 5 of TiS₂(0001), with [1-210] along [1-100], in 50.4 Å² and 120 atoms; the film is strained by +0.2% and −1.0% in the plane and +0.3% along its normal", "values": {"electron_barrier_eV": 0.34, "hole_barrier_eV": 0.28, "work_of_separation_J_per_m2": 0.47, "shortest_distance_across_A": 3.13, "interface_dipole_eV": -0.36}, "standard_errors": {"electron_barrier_eV": 0.2, "hole_barrier_eV": 0.2, "interface_dipole_eV": 0.2}, "definitions": {"electron_barrier_eV": "The substrate's conduction edge less the Fermi level.", "hole_barrier_eV": "The Fermi level less the substrate's valence edge.", "work_of_separation_J_per_m2": "The energy to part the interface into two relaxed slabs, with the film still strained.", "shortest_distance_across_A": "The shortest distance between an atom of the substrate and one of the film.", "interface_dipole_eV": "How far joining raises the film's levels against the substrate's, from where a common vacuum level puts them.", "standard_errors": "Rough allowances for tied endings, a field in a slab, charge in r²SCAN's bands or a semimetal's gap on the k-mesh. They aren't statistical, and leave out the method's own error."}, "search": ["the learned potential PET-MAD, with D3's dispersion, relaxed 32 placings, and has a work of separation of 0.69 J/m² for this one", "TiS₂ ends, before relaxing and in one cell of its face, in S, Ti at 1.4 Å, S at 2.8 Å", "NbN ends, before relaxing and in one cell of its face, in N, Nb at 0.9 Å, N at 2.6 Å"], "other_endings": [], "bonding": "shortest distance across 3.13 Å (N–S, the film's atom first); contacts within 1.17 times their covalent radii and 0.7 Å of both atoms' shortest: none", "structure": {"cell_A": [[0.0, 5.91, 0.0], [-8.53, -2.955, 0.0], [0.0, 0.0, 48.0]], "symbols": "S Ti S S Ti S S Ti S S Ti S S Ti S S Ti S S Ti S S Ti S S Ti S S Ti S S Ti S S Ti S S Ti S S Ti S S Ti S S Ti S S Ti S S Ti S S Ti S S Ti S Nb N Nb N Nb N Nb N Nb N Nb N Nb N Nb N Nb N Nb N Nb N Nb N Nb N Nb N Nb N Nb N Nb N Nb N Nb N Nb N Nb N Nb N Nb N Nb N Nb N Nb N Nb N Nb N Nb N Nb N", "substrate_atoms": 60, "positions_from_the_learned_potential_A": [[-5.12, 0.98, 7.24], [-6.83, -0.01, 8.65], [-6.83, 1.97, 10.05], [-5.12, 0.98, 12.96], [-6.82, 0.0, 14.37], [-6.82, 1.97, 15.78], [-5.12, 0.98, 18.69], [-6.82, 0.0, 20.09], [-6.82, 1.97, 21.5], [-5.13, 0.99, 24.4], [-6.83, 0.01, 25.8], [-6.86, 1.97, 27.22], [-1.71, 0.98, 7.24], [-3.42, -0.01, 8.65], [-3.41, 1.97, 10.05], [-1.71, 0.98, 12.96], [-3.41, 0.0, 14.37], [-3.41, 1.97, 15.78], [-1.71, 0.98, 18.69], [-3.41, 0.0, 20.09], [-3.41, 1.97, 21.5], [-1.71, 0.99, 24.4], [-3.42, 0.02, 25.78], [-3.42, 1.97, 27.2], [-3.41, 3.93, 7.24], [-5.12, 2.94, 8.65], [-5.12, -0.99, 10.05], [-3.41, 3.94, 12.96], [-5.12, 2.96, 14.37], [-5.12, -0.98, 15.78], [-3.41, 3.94, 18.69], [-5.12, 2.96, 20.09], [-5.12, -0.98, 21.5], [-3.42, 3.94, 24.39], [-5.13, 2.97, 25.8], [-5.1, -0.98, 27.24], [-6.83, -1.98, 7.24], [-0.0, 5.9, 8.65], [-0.0, 1.97, 10.05], [-6.82, -1.97, 12.96], [0.0, 0.0, 14.37], [-8.53, -0.98, 15.78], [-6.82, -1.97, 18.69], [0.0, 0.0, 20.09], [-8.53, -0.98, 21.5], [-6.83, -1.97, 24.4], [-0.01, 0.01, 25.8], [-8.51, -0.98, 27.22], [-0.0, 3.93, 7.24], [-1.71, 2.94, 8.65], [-1.71, 4.92, 10.05], [-0.0, 3.94, 12.96], [-1.71, 2.96, 14.37], [-1.71, 4.93, 15.78], [-0.0, 3.94, 18.69], [-1.71, 2.96, 20.09], [-1.71, 4.93, 21.5], [-0.01, 3.95, 24.4], [-1.71, 2.97, 25.8], [-1.73, 4.93, 27.24], [-2.0, 2.01, 40.76], [-3.43, 0.53, 39.92], [-2.0, 0.53, 38.23], [-3.43, -0.95, 37.37], [-2.0, 2.01, 35.66], [-3.42, 0.53, 34.81], [-2.0, 0.52, 33.1], [-3.42, -0.95, 32.25], [-2.01, 4.96, 30.46], [-3.43, 0.53, 29.9], [-2.0, 4.96, 40.76], [-3.43, 3.48, 39.92], [-2.0, 3.48, 38.23], [-3.43, 2.01, 37.37], [-2.0, 4.96, 35.66], [-3.42, 3.49, 34.81], [-2.0, 3.48, 33.1], [-3.42, 2.01, 32.25], [-2.0, 2.0, 30.49], [-3.43, 3.48, 29.89], [-4.85, 2.01, 40.76], [-6.27, 0.53, 39.92], [-4.85, 0.53, 38.23], [-6.27, -0.95, 37.37], [-4.85, 2.01, 35.66], [-6.27, 0.53, 34.81], [-4.84, 0.52, 33.1], [-6.27, -0.95, 32.25], [-4.85, -0.95, 30.46], [-6.27, 0.53, 29.9], [-4.85, -0.95, 40.76], [-6.27, 3.48, 39.92], [-4.85, 3.48, 38.23], [-6.27, 2.01, 37.37], [-4.85, -0.95, 35.66], [-6.27, 3.49, 34.81], [-4.84, 3.48, 33.1], [-6.27, 2.01, 32.25], [-4.85, 2.01, 30.49], [-6.27, 3.48, 29.89], [-7.69, 2.01, 40.76], [-0.58, 3.48, 39.92], [-7.69, 0.53, 38.23], [-0.58, 2.01, 37.37], [-7.69, 2.01, 35.66], [-0.58, 3.49, 34.81], [-7.69, 0.53, 33.1], [-0.58, 2.01, 32.25], [-7.69, -0.95, 30.48], [-0.58, 3.48, 29.89], [-7.69, -0.95, 40.76], [-0.58, 0.53, 39.92], [-7.69, -2.43, 38.23], [-0.58, 4.96, 37.37], [-7.69, -0.95, 35.66], [-0.58, 0.53, 34.81], [-7.69, -2.43, 33.1], [-0.58, 4.96, 32.25], [-7.7, 2.01, 30.48], [-0.59, 0.53, 29.9]], "relaxed_positions_A": [[-5.12, 0.98, 7.24], [-6.83, -0.01, 8.65], [-6.83, 1.97, 10.05], [-5.12, 0.98, 12.96], [-6.82, 0.0, 14.37], [-6.82, 1.97, 15.78], [-5.12, 0.98, 18.69], [-6.82, 0.0, 20.09], [-6.82, 1.97, 21.5], [-5.13, 0.99, 24.38], [-6.83, 0.0, 25.78], [-6.85, 1.98, 27.19], [-1.71, 0.98, 7.24], [-3.42, -0.01, 8.65], [-3.41, 1.97, 10.05], [-1.71, 0.98, 12.96], [-3.41, 0.0, 14.37], [-3.41, 1.97, 15.78], [-1.71, 0.98, 18.69], [-3.41, 0.0, 20.09], [-3.41, 1.97, 21.5], [-1.71, 0.99, 24.38], [-3.42, -0.0, 25.77], [-3.41, 1.98, 27.17], [-3.41, 3.93, 7.24], [-5.12, 2.94, 8.65], [-5.12, -0.99, 10.05], [-3.41, 3.94, 12.96], [-5.12, 2.96, 14.37], [-5.12, -0.98, 15.78], [-3.41, 3.94, 18.69], [-5.12, 2.96, 20.09], [-5.12, -0.98, 21.5], [-3.42, 3.95, 24.38], [-5.12, 2.96, 25.79], [-5.11, -0.98, 27.21], [-6.83, -1.98, 7.24], [-0.0, 5.9, 8.65], [-0.0, 1.97, 10.05], [-6.82, -1.97, 12.96], [0.0, 0.0, 14.37], [-8.53, -0.98, 15.78], [-6.82, -1.97, 18.69], [0.0, 0.0, 20.09], [-8.53, -0.98, 21.5], [-6.82, -1.96, 24.38], [-0.0, 0.0, 25.78], [-8.51, -0.98, 27.19], [-0.0, 3.93, 7.24], [-1.71, 2.94, 8.65], [-1.71, 4.92, 10.05], [0.0, 3.94, 12.96], [-1.71, 2.96, 14.37], [-1.71, 4.93, 15.78], [0.0, 3.94, 18.69], [-1.71, 2.96, 20.09], [-1.71, 4.93, 21.5], [-0.01, 3.95, 24.38], [-1.71, 2.96, 25.79], [-1.72, 4.93, 27.21], [-2.01, 2.0, 40.81], [-3.43, 0.52, 39.96], [-2.01, 0.53, 38.27], [-3.43, -0.95, 37.41], [-2.01, 2.0, 35.7], [-3.43, 0.53, 34.85], [-2.01, 0.52, 33.13], [-3.43, -0.95, 32.28], [-2.01, 4.96, 30.5], [-3.43, 0.53, 29.95], [-2.01, 4.96, 40.81], [-3.43, 3.48, 39.96], [-2.01, 3.48, 38.27], [-3.43, 2.0, 37.41], [-2.01, 4.96, 35.7], [-3.43, 3.48, 34.85], [-2.01, 3.48, 33.13], [-3.43, 2.0, 32.29], [-2.01, 2.0, 30.53], [-3.43, 3.48, 29.94], [-4.85, 2.0, 40.81], [-6.28, 0.52, 39.96], [-4.85, 0.53, 38.27], [-6.28, -0.95, 37.41], [-4.85, 2.0, 35.7], [-6.27, 0.53, 34.85], [-4.85, 0.52, 33.13], [-6.28, -0.95, 32.28], [-4.85, -0.95, 30.5], [-6.27, 0.53, 29.95], [-4.85, -0.95, 40.81], [-6.28, 3.48, 39.96], [-4.85, 3.48, 38.27], [-6.28, 2.0, 37.41], [-4.85, -0.95, 35.7], [-6.27, 3.48, 34.85], [-4.85, 3.48, 33.13], [-6.27, 2.0, 32.29], [-4.85, 2.0, 30.53], [-6.28, 3.48, 29.95], [-7.7, 2.0, 40.81], [-0.59, 3.48, 39.96], [-7.7, 0.53, 38.27], [-0.59, 2.0, 37.41], [-7.7, 2.0, 35.7], [-0.59, 3.48, 34.85], [-7.7, 0.53, 33.13], [-0.59, 2.0, 32.29], [-7.69, -0.95, 30.52], [-0.58, 3.48, 29.95], [-7.7, -0.95, 40.81], [-0.59, 0.52, 39.96], [-7.7, -2.43, 38.27], [-0.59, 4.96, 37.41], [-7.7, -0.95, 35.7], [-0.59, 0.53, 34.85], [-7.7, -2.43, 33.13], [-0.58, 4.96, 32.28], [-7.7, 2.0, 30.52], [-0.59, 0.53, 29.95]], "largest_force_eV_per_A": 0.024}, "notes_on_the_results": {"known_limit": "Against measurements of liquid metals on crystals with a gap, this method's works of separation did worse than predicting no change. They are those of ideal, clean faces, and can be many times the measured ones, above all on diamond, SiC and nitrides. ", "warnings": ["The Fermi level has reached r²SCAN's own conduction band, whose carriers hold it back, so the barriers are less sure. The edges are read just behind the relaxed atoms."]}, "run_times": ["structure search with the learned potential PET-MAD and D3 (120 atoms): 142 s on 16 vCPUs (AMD EPYC).", "r²SCAN+rVV10 potentials and edges of a bulk crystal in our DFT code (3 atoms): 9 s on 16 vCPUs (Intel Xeon).", "HSE06 band edges of a bulk crystal in our DFT code (3 atoms): 12 s on 16 vCPUs (Intel Xeon).", "r²SCAN+rVV10 relaxation of a slab in our DFT code, 3 runs (60 to 120 atoms): 19 to 298 s each on 16 vCPUs (AMD EPYC, Intel Xeon).", "r²SCAN+rVV10 single point of a slab in our DFT code, 3 runs (60 to 120 atoms): 53 to 255 s each on 16 vCPUs (AMD EPYC, Intel Xeon)."]}